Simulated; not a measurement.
{"material": "I4/mmm Pt₂Si(101) on Imm2 SrSi₆N₈(010)", "family": "metals on semiconductors and insulators", "design": {"substrate": "SrSi6N8", "film": "Pt2Si", "fit": 1}, "method": "One abrupt interface between two stoichiometric slabs in vacuum, at 0 K, with the film strained to the substrate. Indices are on the axes of each space group's standard setting. Each crystal was relaxed beforehand in r²SCAN+rVV10 in VASP. The learned potential PET-MAD ranked its faces and endings, and with D3 chose the arrangement, and but for magnetic metals and some other magnets set the film's thinning and inner displacements and each slab's far face, which DFT holds as they are. r²SCAN+rVV10 in our DFT code (PAW, 480 eV, dipole correction) relaxed up to 6 Å on each side of the interface, and the same atoms of each slab alone, for up to three pairs of endings. The values are those of the pair with the highest work of separation less the cost of its two cuts, which is the potential's less what the bare slabs gain in DFT. Band edges are those of the unstrained bulk crystals in HSE06, plus any spin–orbit shift from r²SCAN in VASP, lined up by the atoms' potentials in each slab's middle, and followed to the interface along any field there.", "check_against_measurements": {"summary": "The barriers were compared with published measurements on 249 pairs, whatever face was measured and with a pair's two barriers related by its measured gap, and were 0.45 eV off for electrons and 0.53 for holes (root mean square), with the largest misses on wide gaps. Their differences between two substrates under one metal beat predicting none, though for electrons only narrowly without the gaps of over 5 eV, but those between two metals on one substrate didn't: they were 0.44 eV off against 0.38, though 70% of those measured at 0.2 eV or more had the right sign. The works were compared with those of 62 pairs, mostly from liquid drops on ceramics or glass and then raised by 28% (the median by which the solid metals' calculated surface energies exceed their liquids' measured surface tensions), and were 0.76 J/m² too high on average, most of all on nitrides, SiC and diamond, and their differences were worse than predicting none (1.04 against 0.54 J/m²). The dipole is unchecked. Where two metals' barriers were calculated to differ by 0.65 eV or more, the measured difference was typically a third of that, so a ranking of metals is the calculation's, and may not hold in real contacts. The 25 electron barriers that were calculated at 0.6 eV or less, with 1.5 eV or more for holes, were 0.5 eV too low on average. About a fifth of the library was added after this comparison: most of its magnets, ordered alloys and semimetals, every crystal of over 24 atoms, and those with Pr, Nd or a noble gas. Eleven electron barriers with those metals, seven of them Cr's, were then 0.77 eV off, or 0.43 without Cr on BN, which was 2.2 eV too low. Three more were stopped unfinished.", "properties": {"electron barrier": {"bar": "missed, with an error in a change of substrate of 0.63 eV, against a bar of 0.40 and 1.31 for predicting no change", "least_change_taken_as_resolved": "0.65 eV"}, "hole barrier": {"bar": "missed, with an error in a change of substrate of 0.80 eV, against a bar of 0.40 and 1.71 for predicting no change", "least_change_taken_as_resolved": "0.8 eV"}}, "failed": {"a barrier's change between two metals on one substrate": "an error of 0.44 eV, against a bar of 0.40 and 0.38 for predicting no change", "work of separation": "an error in a change of 1.04 J/m², against a bar of 0.45 and 0.54 for predicting no change"}}, "known_limit": "Against measurements of liquid metals on crystals with a gap, this method's works of separation did worse than predicting no change. They are those of ideal, clean faces, and can be many times the measured ones, above all on diamond, SiC and nitrides. Our DFT code often warns that a k-mesh, which is shifted off Γ, lacks the crystal's symmetry. For 107 bulk crystals with that warning, the HSE06 gaps were within 0.1 eV of VASP's. Its effect on the slabs is untested.", "warnings": ["Nothing tests how far the two crystals would react in time, or whether this interface could be grown. Other faces, endings or oxygen contents can give very different values."], "substrate": {"formula": "SrSi6N8", "space_group": "Imm2", "lattice_lengths_A": [7.863, 9.268, 4.807], "face": "(010)", "cells_in_the_ending": 1, "outer_planes_before_relaxing": "N₃, Si₂ at 0.3 Å, Si at 0.7 Å, SrN₂ at 1.8 Å", "on_the_relaxed_bare_face": "each element's outermost atom lies at a depth of 0.0 Å for N, 0.5 Å for Si and 1.6 Å for Sr", "hse06_gap_eV": 4.44, "r2scan_rvv10_gap_without_spin_orbit_coupling_eV": 3.67, "spin_orbit_coupling_included": true, "bare_ionisation_energy_eV": 6.8, "bare_electron_affinity_eV": 2.36}, "film": {"formula": "Pt2Si", "space_group": "I4/mmm", "lattice_lengths_A": [3.938, 3.938, 5.954], "face": "(101)", "cells_in_the_ending": 1, "outer_planes_before_relaxing": "Pt, Si at 0.8 Å, Pt at 1.6 Å", "on_the_relaxed_bare_face": "each element's outermost atom lies at a depth of 0.0 Å for Pt and 0.5 Å for Si", "note": "The lattice lengths are the unstrained crystal's, and the bare levels the strained film's.", "bare_work_function_eV": 5.11}, "fit": "8 cells of Pt₂Si(101) on 3 of SrSi₆N₈(010), with [010] along [100], in 113.4 Å² and 276 atoms; the film is strained by +1.0% and −0.2% in the plane and −0.3% along its normal", "values": {"electron_barrier_eV": 2.9, "hole_barrier_eV": 1.54, "work_of_separation_J_per_m2": 1.35, "shortest_distance_across_A": 2.17, "interface_dipole_eV": -0.15}, "standard_errors": {}, "definitions": {"electron_barrier_eV": "The substrate's conduction edge less the Fermi level.", "hole_barrier_eV": "The Fermi level less the substrate's valence edge.", "work_of_separation_J_per_m2": "The energy to part the interface into two relaxed slabs, with the film still strained.", "shortest_distance_across_A": "The shortest distance between an atom of the substrate and one of the film.", "interface_dipole_eV": "How far joining raises the film's levels against the substrate's, from where a common vacuum level puts them."}, "search": ["the learned potential PET-MAD, with D3's dispersion, relaxed 32 placings, and has a work of separation of 1.50 J/m² for this one", "SrSi₆N₈ ends, before relaxing and in one cell of its face, in N₃, Si₂ at 0.3 Å, Si at 0.7 Å, SrN₂ at 1.8 Å", "Pt₂Si ends, before relaxing and in one cell of its face, in Pt, Si at 0.8 Å, Pt at 1.6 Å"], "other_endings": [], "bonding": "shortest distance across 2.17 Å (Pt–N, the film's atom first); contacts within 1.17 times their covalent radii and 0.7 Å of both atoms' shortest: Pt–N 6.2 per nm² at 2.17–2.31 Å, Pt–Si 6.2 per nm² at 2.41–2.62 Å, Pt–Sr 0.9 per nm² at 3.73 Å", "structure": {"cell_A": [[0.0, 7.863, 0.0], [-14.42, 0.0, 0.0], [0.0, 0.0, 44.8]], "symbols": "N N N Si Si Si Sr N N Si Si Si N N N N N N Si Si Si Sr N N Si Si Si N N N N N N Si Si Si Sr N N Si Si Si N N N N N N Si Si Si Sr N N Si Si Si N N N N N N Si Si Si Sr N N Si Si Si N N N N N N Si Si Si Sr N N Si Si Si N N N N N N Si Si Si Sr N N Si Si Si N N N N N N Si Si Si Sr N N Si Si Si N N N N N N Si Si Si Sr N N Si Si Si N N N N N N Si Si Si Sr N N Si Si Si N N N N N N Si Si Si Sr N N Si Si Si N N N N N N Si Si Si Sr N N Si Si Si N N N Pt Si Pt Pt Si Pt Pt Si Pt Pt Si Pt Pt Si Pt Pt Si Pt Pt Si Pt Pt Si Pt Pt Si Pt Pt Si Pt Pt Si Pt Pt Si Pt Pt Si Pt Pt Si Pt Pt Si Pt Pt Si Pt Pt Si Pt Pt Si Pt Pt Si Pt Pt Si Pt Pt Si Pt Pt Si Pt Pt Si Pt Pt Si Pt Pt Si Pt Pt Si Pt Pt Si Pt Pt Si Pt Pt Si Pt Pt Si Pt Pt Si Pt Pt Si Pt", "substrate_atoms": 180, "positions_from_the_learned_potential_A": [[-6.67, 1.52, 7.29], [-6.67, 6.35, 7.29], [-9.05, 0.0, 7.37], [-5.12, 1.42, 7.79], [-5.12, 6.45, 7.79], [-7.34, 0.0, 7.76], [-7.19, 3.94, 8.92], [-9.33, 5.53, 9.02], [-9.33, 2.34, 9.02], [-7.3, 0.0, 10.17], [-4.86, 6.26, 10.53], [-4.87, 1.61, 10.53], [-8.97, 0.0, 10.7], [-6.57, 6.43, 10.84], [-6.57, 1.43, 10.84], [-8.96, 5.36, 11.82], [-8.96, 2.5, 11.82], [-6.56, 3.93, 11.95], [-7.26, 5.53, 12.17], [-7.26, 2.34, 12.16], [-4.9, 3.93, 12.47], [-4.81, 0.0, 13.65], [-6.94, 1.64, 13.65], [-6.94, 6.23, 13.65], [-4.9, 3.93, 14.83], [-7.26, 2.33, 15.14], [-7.26, 5.53, 15.14], [-6.56, 3.93, 15.35], [-8.97, 2.5, 15.48], [-8.97, 5.36, 15.48], [-6.56, 1.43, 16.45], [-6.56, 6.43, 16.45], [-8.96, 0.0, 16.58], [-4.86, 1.6, 16.8], [-4.86, 6.26, 16.8], [-7.3, 0.0, 17.11], [-7.21, 3.93, 18.28], [-9.35, 5.57, 18.28], [-9.35, 2.29, 18.28], [-7.3, 0.0, 19.46], [-4.87, 6.28, 19.76], [-4.86, 1.58, 19.76], [-8.96, 7.86, 19.97], [-6.56, 6.44, 20.14], [-6.56, 1.44, 20.08], [-8.97, 5.36, 21.05], [-8.96, 2.49, 21.04], [-6.57, 3.93, 21.2], [-7.28, 5.54, 21.45], [-7.27, 2.31, 21.41], [-4.89, 3.93, 21.64], [-4.89, 7.85, 23.03], [-7.02, 1.49, 22.86], [-7.09, 6.28, 22.96], [-4.94, 3.95, 23.94], [-7.26, 2.28, 24.33], [-7.32, 5.41, 24.38], [-6.63, 3.86, 24.18], [-8.96, 2.4, 24.67], [-8.99, 5.21, 24.8], [-1.86, 1.52, 7.29], [-1.87, 6.35, 7.29], [-4.24, 0.0, 7.37], [-0.32, 1.42, 7.79], [-0.32, 6.45, 7.79], [-2.54, 0.0, 7.76], [-2.38, 3.94, 8.92], [-4.53, 5.53, 9.02], [-4.53, 2.34, 9.02], [-2.5, 0.0, 10.17], [-0.06, 6.26, 10.53], [-0.06, 1.61, 10.53], [-4.17, 0.0, 10.7], [-1.76, 6.43, 10.84], [-1.76, 1.43, 10.84], [-4.16, 5.36, 11.82], [-4.16, 2.5, 11.82], [-1.75, 3.93, 11.95], [-2.45, 5.53, 12.17], [-2.45, 2.34, 12.16], [-0.09, 3.93, 12.47], [-0.0, 0.0, 13.65], [-2.14, 1.64, 13.65], [-2.14, 6.23, 13.65], [-0.09, 3.93, 14.83], [-2.46, 2.33, 15.14], [-2.46, 5.53, 15.14], [-1.75, 3.93, 15.35], [-4.16, 2.5, 15.48], [-4.16, 5.36, 15.48], [-1.76, 1.43, 16.45], [-1.76, 6.43, 16.45], [-4.16, 0.0, 16.58], [-0.05, 1.6, 16.8], [-0.05, 6.26, 16.8], [-2.49, 0.0, 17.11], [-2.4, 3.93, 18.28], [-4.54, 5.57, 18.28], [-4.54, 2.29, 18.28], [-2.49, 0.0, 19.46], [-0.05, 6.27, 19.77], [-0.05, 1.59, 19.78], [-4.16, 7.86, 19.96], [-1.76, 6.43, 20.1], [-1.75, 1.42, 20.16], [-4.16, 5.36, 21.04], [-4.15, 2.48, 21.07], [-1.77, 3.95, 21.22], [-2.48, 5.56, 21.43], [-2.46, 2.33, 21.47], [-0.1, 3.94, 21.7], [-0.11, 0.02, 23.25], [-2.14, 1.71, 23.02], [-2.25, 6.34, 22.91], [-0.19, 3.93, 24.06], [-2.68, 2.47, 24.41], [-2.64, 5.77, 24.44], [-1.9, 4.1, 24.51], [-4.38, 2.42, 24.57], [-4.36, 5.45, 24.6], [-11.48, 1.52, 7.29], [-11.48, 6.35, 7.29], [-13.85, 0.0, 7.37], [-9.93, 1.42, 7.79], [-9.93, 6.45, 7.79], [-12.15, 0.0, 7.76], [-12.0, 3.94, 8.92], [-14.14, 5.53, 9.02], [-14.14, 2.34, 9.02], [-12.11, 0.0, 10.17], [-9.67, 6.26, 10.53], [-9.67, 1.61, 10.53], [-13.78, 0.0, 10.7], [-11.37, 6.43, 10.84], [-11.37, 1.43, 10.84], [-13.77, 5.36, 11.82], [-13.77, 2.5, 11.82], [-11.36, 3.93, 11.95], [-12.06, 5.53, 12.17], [-12.06, 2.34, 12.16], [-9.7, 3.93, 12.47], [-9.61, 0.0, 13.65], [-11.75, 1.64, 13.65], [-11.75, 6.23, 13.65], [-9.7, 3.93, 14.83], [-12.07, 2.33, 15.14], [-12.07, 5.53, 15.14], [-11.37, 3.93, 15.35], [-13.77, 2.5, 15.48], [-13.77, 5.36, 15.48], [-11.37, 1.43, 16.45], [-11.37, 6.43, 16.45], [-13.77, 0.0, 16.58], [-9.67, 1.6, 16.8], [-9.67, 6.26, 16.8], [-12.11, 0.0, 17.11], [-12.02, 3.93, 18.28], [-14.15, 5.57, 18.28], [-14.15, 2.29, 18.28], [-12.11, 0.0, 19.46], [-9.67, 6.27, 19.76], [-9.67, 1.58, 19.75], [-13.77, 0.0, 19.96], [-11.37, 6.43, 20.09], [-11.37, 1.44, 20.06], [-13.76, 5.37, 21.1], [-13.77, 2.51, 21.08], [-11.37, 3.92, 21.19], [-12.05, 5.54, 21.41], [-12.07, 2.3, 21.4], [-9.7, 3.92, 21.65], [-9.52, 0.0, 23.02], [-11.72, 1.51, 22.85], [-11.63, 6.25, 22.89], [-9.67, 3.84, 23.96], [-12.21, 2.36, 24.19], [-12.15, 5.35, 24.18], [-11.37, 3.84, 24.32], [-13.88, 2.43, 24.52], [-13.81, 5.37, 24.53], [-4.57, 3.63, 37.51], [-3.35, 5.6, 37.06], [-5.79, 5.6, 36.1], [-3.41, 5.6, 34.53], [-5.78, 5.6, 33.69], [-4.55, 3.63, 32.9], [-5.65, 5.6, 31.25], [-4.42, 3.62, 30.45], [-3.2, 5.6, 29.66], [-4.38, 3.6, 28.0], [-3.17, 1.56, 27.13], [-5.75, 5.75, 26.24], [-11.78, 3.63, 37.51], [-10.56, 5.6, 37.06], [-13.0, 5.6, 36.1], [-10.62, 5.6, 34.53], [-12.99, 5.6, 33.69], [-11.76, 3.63, 32.9], [-12.86, 5.6, 31.25], [-11.61, 3.63, 30.46], [-10.38, 5.62, 29.63], [-11.61, 3.65, 28.03], [-10.44, 1.73, 27.13], [-12.78, 5.68, 26.46], [-0.97, 5.6, 37.51], [-14.16, 7.56, 37.06], [-2.19, 7.56, 36.1], [-14.23, 7.56, 34.53], [-2.17, 7.56, 33.69], [-0.94, 5.6, 32.9], [-2.04, 7.56, 31.25], [-0.81, 5.6, 30.47], [-14.01, 7.53, 29.64], [-0.77, 5.56, 28.06], [-13.97, 3.6, 27.24], [-2.03, 7.4, 26.28], [-4.57, 7.56, 37.51], [-3.35, 1.67, 37.06], [-5.79, 1.66, 36.1], [-3.41, 1.66, 34.53], [-5.78, 1.66, 33.69], [-4.55, 7.56, 32.9], [-5.65, 1.66, 31.25], [-4.44, 7.57, 30.43], [-3.18, 1.65, 29.63], [-4.4, 7.56, 27.97], [-3.16, 5.55, 27.25], [-5.71, 1.72, 26.18], [-8.18, 5.6, 37.51], [-6.95, 7.56, 37.06], [-9.4, 7.56, 36.1], [-7.02, 7.56, 34.53], [-9.38, 7.56, 33.69], [-8.15, 5.6, 32.9], [-9.25, 7.56, 31.25], [-8.01, 5.61, 30.45], [-6.78, 7.59, 29.59], [-7.93, 5.61, 28.04], [-6.67, 3.71, 27.21], [-9.26, 7.61, 26.68], [-11.78, 7.56, 37.51], [-10.56, 1.67, 37.06], [-13.0, 1.66, 36.1], [-10.62, 1.66, 34.53], [-12.99, 1.66, 33.69], [-11.76, 7.56, 32.9], [-12.86, 1.66, 31.25], [-11.63, 7.57, 30.45], [-10.37, 1.67, 29.61], [-11.69, 7.61, 28.04], [-10.43, 5.62, 27.18], [-12.8, 1.64, 26.4], [-0.97, 1.67, 37.51], [-14.16, 3.63, 37.06], [-2.19, 3.63, 36.1], [-14.23, 3.63, 34.53], [-2.17, 3.63, 33.69], [-0.94, 1.66, 32.9], [-2.04, 3.63, 31.25], [-0.81, 1.64, 30.47], [-14.0, 3.6, 29.67], [-0.79, 1.55, 28.05], [-14.13, 7.54, 27.03], [-1.91, 3.48, 26.6], [-8.18, 1.67, 37.51], [-6.95, 3.63, 37.06], [-9.4, 3.63, 36.1], [-7.02, 3.63, 34.53], [-9.38, 3.63, 33.69], [-8.15, 1.66, 32.9], [-9.25, 3.63, 31.25], [-8.02, 1.67, 30.44], [-6.76, 3.64, 29.66], [-7.93, 1.75, 28.01], [-6.84, 7.66, 27.06], [-9.04, 3.7, 26.49]], "relaxed_positions_A": [[-6.67, 1.52, 7.29], [-6.67, 6.35, 7.29], [-9.05, 0.0, 7.37], [-5.12, 1.42, 7.79], [-5.12, 6.45, 7.79], [-7.34, 0.0, 7.76], [-7.19, 3.94, 8.92], [-9.33, 5.53, 9.02], [-9.33, 2.34, 9.02], [-7.3, 0.0, 10.17], [-4.86, 6.26, 10.53], [-4.87, 1.61, 10.53], [-8.97, 0.0, 10.7], [-6.57, 6.43, 10.84], [-6.57, 1.43, 10.84], [-8.96, 5.36, 11.82], [-8.96, 2.5, 11.82], [-6.56, 3.93, 11.95], [-7.26, 5.53, 12.17], [-7.26, 2.34, 12.16], [-4.9, 3.93, 12.47], [-4.81, 0.0, 13.65], [-6.94, 1.64, 13.65], [-6.94, 6.23, 13.65], [-4.9, 3.93, 14.83], [-7.26, 2.33, 15.14], [-7.26, 5.53, 15.14], [-6.56, 3.93, 15.35], [-8.97, 2.5, 15.48], [-8.97, 5.36, 15.48], [-6.56, 1.43, 16.45], [-6.56, 6.43, 16.45], [-8.96, 0.0, 16.58], [-4.86, 1.6, 16.8], [-4.86, 6.26, 16.8], [-7.3, 0.0, 17.11], [-7.21, 3.93, 18.28], [-9.35, 5.57, 18.28], [-9.35, 2.29, 18.28], [-7.3, 0.0, 19.46], [-4.87, 6.27, 19.76], [-4.86, 1.59, 19.76], [-8.96, 7.86, 19.98], [-6.56, 6.45, 20.16], [-6.56, 1.44, 20.1], [-8.96, 5.35, 21.05], [-8.96, 2.49, 21.05], [-6.56, 3.93, 21.22], [-7.28, 5.54, 21.47], [-7.27, 2.31, 21.43], [-4.88, 3.93, 21.67], [-4.91, 7.85, 23.02], [-7.04, 1.49, 22.89], [-7.11, 6.28, 22.98], [-4.93, 3.94, 23.96], [-7.26, 2.27, 24.37], [-7.32, 5.41, 24.42], [-6.62, 3.86, 24.19], [-8.96, 2.41, 24.72], [-8.98, 5.18, 24.84], [-1.86, 1.52, 7.29], [-1.87, 6.35, 7.29], [-4.24, 0.0, 7.37], [-0.32, 1.42, 7.79], [-0.32, 6.45, 7.79], [-2.54, 0.0, 7.76], [-2.38, 3.94, 8.92], [-4.53, 5.53, 9.02], [-4.53, 2.34, 9.02], [-2.5, 0.0, 10.17], [-0.06, 6.26, 10.53], [-0.06, 1.61, 10.53], [-4.17, 0.0, 10.7], [-1.76, 6.43, 10.84], [-1.76, 1.43, 10.84], [-4.16, 5.36, 11.82], [-4.16, 2.5, 11.82], [-1.75, 3.93, 11.95], [-2.45, 5.53, 12.17], [-2.45, 2.34, 12.16], [-0.09, 3.93, 12.47], [-0.0, 0.0, 13.65], [-2.14, 1.64, 13.65], [-2.14, 6.23, 13.65], [-0.09, 3.93, 14.83], [-2.46, 2.33, 15.14], [-2.46, 5.53, 15.14], [-1.75, 3.93, 15.35], [-4.16, 2.5, 15.48], [-4.16, 5.36, 15.48], [-1.76, 1.43, 16.45], [-1.76, 6.43, 16.45], [-4.16, 0.0, 16.58], [-0.05, 1.6, 16.8], [-0.05, 6.26, 16.8], [-2.49, 0.0, 17.11], [-2.4, 3.93, 18.28], [-4.54, 5.57, 18.28], [-4.54, 2.29, 18.28], [-2.49, 0.0, 19.46], [-0.05, 6.27, 19.78], [-0.05, 1.6, 19.78], [-4.16, 7.86, 19.97], [-1.75, 6.43, 20.12], [-1.75, 1.42, 20.16], [-4.16, 5.36, 21.05], [-4.15, 2.48, 21.08], [-1.77, 3.95, 21.23], [-2.48, 5.57, 21.45], [-2.45, 2.34, 21.47], [-0.1, 3.94, 21.72], [-0.08, 0.02, 23.14], [-2.13, 1.71, 23.02], [-2.24, 6.34, 22.93], [-0.18, 3.95, 24.07], [-2.68, 2.49, 24.39], [-2.65, 5.79, 24.47], [-1.89, 4.11, 24.54], [-4.37, 2.42, 24.59], [-4.36, 5.44, 24.64], [-11.48, 1.52, 7.29], [-11.48, 6.35, 7.29], [-13.85, 0.0, 7.37], [-9.93, 1.42, 7.79], [-9.93, 6.45, 7.79], [-12.15, 0.0, 7.76], [-12.0, 3.94, 8.92], [-14.14, 5.53, 9.02], [-14.14, 2.34, 9.02], [-12.11, 0.0, 10.17], [-9.67, 6.26, 10.53], [-9.67, 1.61, 10.53], [-13.78, 0.0, 10.7], [-11.37, 6.43, 10.84], [-11.37, 1.43, 10.84], [-13.77, 5.36, 11.82], [-13.77, 2.5, 11.82], [-11.36, 3.93, 11.95], [-12.06, 5.53, 12.17], [-12.06, 2.34, 12.16], [-9.7, 3.93, 12.47], [-9.61, 0.0, 13.65], [-11.75, 1.64, 13.65], [-11.75, 6.23, 13.65], [-9.7, 3.93, 14.83], [-12.07, 2.33, 15.14], [-12.07, 5.53, 15.14], [-11.37, 3.93, 15.35], [-13.77, 2.5, 15.48], [-13.77, 5.36, 15.48], [-11.37, 1.43, 16.45], [-11.37, 6.43, 16.45], [-13.77, 0.0, 16.58], [-9.67, 1.6, 16.8], [-9.67, 6.26, 16.8], [-12.11, 0.0, 17.11], [-12.02, 3.93, 18.28], [-14.15, 5.57, 18.28], [-14.15, 2.29, 18.28], [-12.11, 0.0, 19.46], [-9.66, 6.27, 19.76], [-9.67, 1.59, 19.76], [-13.77, 0.0, 19.98], [-11.37, 6.43, 20.1], [-11.37, 1.44, 20.08], [-13.76, 5.38, 21.11], [-13.77, 2.51, 21.09], [-11.37, 3.92, 21.2], [-12.04, 5.54, 21.43], [-12.06, 2.3, 21.41], [-9.69, 3.92, 21.67], [-9.51, 0.01, 23.0], [-11.72, 1.51, 22.86], [-11.61, 6.25, 22.91], [-9.67, 3.83, 23.96], [-12.2, 2.35, 24.22], [-12.12, 5.37, 24.22], [-11.37, 3.84, 24.33], [-13.88, 2.44, 24.52], [-13.79, 5.39, 24.53], [-4.58, 3.63, 37.55], [-3.35, 5.59, 37.1], [-5.8, 5.59, 36.13], [-3.41, 5.59, 34.56], [-5.78, 5.59, 33.73], [-4.55, 3.62, 32.93], [-5.65, 5.59, 31.29], [-4.43, 3.62, 30.48], [-3.22, 5.6, 29.7], [-4.41, 3.61, 28.03], [-3.21, 1.56, 27.2], [-5.78, 5.74, 26.3], [-11.79, 3.63, 37.55], [-10.56, 5.59, 37.1], [-13.01, 5.59, 36.13], [-10.62, 5.59, 34.56], [-12.99, 5.59, 33.73], [-11.76, 3.62, 32.93], [-12.86, 5.59, 31.29], [-11.63, 3.62, 30.49], [-10.4, 5.61, 29.68], [-11.62, 3.64, 28.06], [-10.45, 1.72, 27.19], [-12.82, 5.65, 26.51], [-0.97, 5.59, 37.55], [-14.16, 7.56, 37.1], [-2.19, 7.56, 36.13], [-14.23, 7.56, 34.56], [-2.18, 7.56, 33.73], [-0.95, 5.59, 32.93], [-2.05, 7.56, 31.29], [-0.82, 5.59, 30.51], [-14.02, 7.53, 29.67], [-0.8, 5.55, 28.11], [-13.99, 3.59, 27.29], [-2.05, 7.39, 26.36], [-4.58, 7.56, 37.55], [-3.35, 1.66, 37.1], [-5.8, 1.66, 36.13], [-3.41, 1.66, 34.56], [-5.78, 1.66, 33.73], [-4.55, 7.56, 32.93], [-5.65, 1.66, 31.29], [-4.45, 7.56, 30.46], [-3.21, 1.65, 29.69], [-4.42, 7.56, 28.02], [-3.2, 5.54, 27.29], [-5.72, 1.69, 26.21], [-8.18, 5.59, 37.55], [-6.95, 7.56, 37.1], [-9.4, 7.56, 36.13], [-7.02, 7.56, 34.56], [-9.39, 7.56, 33.73], [-8.16, 5.59, 32.93], [-9.26, 7.56, 31.29], [-8.02, 5.6, 30.49], [-6.81, 7.58, 29.64], [-7.97, 5.6, 28.09], [-6.7, 3.69, 27.2], [-9.28, 7.6, 26.71], [-11.79, 7.56, 37.55], [-10.56, 1.66, 37.1], [-13.01, 1.66, 36.13], [-10.62, 1.66, 34.56], [-12.99, 1.66, 33.73], [-11.76, 7.56, 32.93], [-12.86, 1.66, 31.29], [-11.64, 7.57, 30.49], [-10.39, 1.66, 29.65], [-11.7, 7.6, 28.07], [-10.45, 5.6, 27.26], [-12.84, 1.62, 26.42], [-0.97, 1.66, 37.55], [-14.16, 3.63, 37.1], [-2.19, 3.62, 36.13], [-14.23, 3.62, 34.56], [-2.18, 3.63, 33.73], [-0.95, 1.66, 32.93], [-2.05, 3.62, 31.29], [-0.82, 1.63, 30.51], [-14.02, 3.59, 29.71], [-0.82, 1.54, 28.09], [-14.14, 7.52, 27.07], [-1.93, 3.46, 26.61], [-8.18, 1.66, 37.55], [-6.95, 3.63, 37.1], [-9.4, 3.62, 36.13], [-7.02, 3.62, 34.56], [-9.39, 3.63, 33.73], [-8.16, 1.66, 32.93], [-9.26, 3.62, 31.29], [-8.02, 1.66, 30.47], [-6.78, 3.64, 29.69], [-7.96, 1.74, 28.05], [-6.86, 7.66, 27.09], [-9.06, 3.7, 26.5]], "largest_force_eV_per_A": 0.076}, "run_times": ["structure search with the learned potential PET-MAD and D3 (276 atoms): 901 s on 16 vCPUs (AMD EPYC).", "r²SCAN+rVV10 potentials and edges of a bulk crystal in our DFT code (15 atoms): 15 s on 16 vCPUs (Intel Xeon).", "HSE06 band edges of a bulk crystal in our DFT code (15 atoms): 12 s on 16 vCPUs (AMD EPYC).", "r²SCAN+rVV10 relaxation of a slab in our DFT code, 3 runs (96 to 276 atoms): 92 to 957 s each on 16 vCPUs (AMD EPYC, Intel Xeon).", "r²SCAN+rVV10 single point of a slab in our DFT code, 3 runs (96 to 276 atoms): 57 to 714 s each on 16 vCPUs (AMD EPYC)."]}